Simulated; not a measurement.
{"step": "Ir(CH2CHCH2)* → Ir* + CH2CHCH2*", "face": "IrAl(110)", "method": "r²SCAN+rVV10 single points in two plane-wave PAW programs, our DFT code and VASP 6.6.1 (at 600 eV, mostly on its GW or hard potentials, with real-space projectors and from a rough start in RPBE), on a saddle and the minima on its two sides, as rev-vdW-DF2 made them from a learned potential's path. They share the slab of 64 atoms, the k-mesh and the smearing. Both values are without spin, so that they can be compared. rev-vdW-DF2 found no moment at the saddle, though r²SCAN may have a lower, magnetic state. The minima needn't be the lowest states of the reactants and products, and a star marks what is adsorbed. This tests the programs, and says nothing of the functional's own error.", "bonded": {"before": "Ir to 2 Al and 1 Ir; C to 1 Ir (×2); C to 1 Al", "top": "Ir to 2 Al and 2 Ir; C to 1 Ir (×2)", "after": "Ir to 2 Al and 2 Ir; C to 1 Al and 1 Ir; C to 1 Ir (×2)"}, "top_above_the_minimum_before_it_eV": {"our DFT code": 0.633, "VASP": 0.632, "difference": "0.001 eV, 0.2% of their mean size"}, "top_above_the_minimum_after_it_eV": {"our DFT code": 0.261, "VASP": 0.265, "difference": "0.004 eV, 1.5% of their mean size"}, "run_times": ["r²SCAN+rVV10 single point on a slab in our DFT code, with a search for lower electronic states, 3 runs (73 atoms): 156 to 280 s each on 16 vCPUs (Intel Xeon)."]}